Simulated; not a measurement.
{"formula": "LaYMn4Ge4", "space_group": "P4/mmm", "property": "Bader charges", "method": {"name": "r²SCAN, with Bader's analysis of the density", "program": "our DFT code", "known_error": "In our tests on over 100 crystals, our DFT code's and VASP's mean charges of an element differed by 0.01 e in the median, and by about 0.3 e at most, in perchlorates, where our DFT code's match a calculation with all the electrons."}, "notes": ["Sites are numbered by element in the order of the structure's list, and are given only where an element's atoms differ by 0.05 e or more.", "A Bader charge is not an oxidation state: in a salt it's usually smaller, and in an alloy it also counts how the atoms share the space.", "Our own script averages the atoms' charges, and gives any maximum of the density on a bond between two like atoms of a non-metal or metalloid to those atoms.", "Electrons between the atoms, as in an electride, count as an atom's unless the density has a maximum there.", "The remaining notes are on the crystal's structure and ground state.", "r²SCAN can give a metal moments that are too large, or that the real one lacks, and can choose the wrong order.", "r²SCAN's large moments on Mn made several metals' volumes over 5% too large in our tests."], "values": {"mean_charges_e": {"La": 1.49, "Y": 1.71, "Mn": 0.41, "Ge": -1.21}, "charges_of_unlike_sites_e": {"Ge1": -1.25, "Ge2": -1.17}, "mean_basin_volumes_Å3": {"La": 22.1, "Y": 16.4, "Mn": 14.4, "Ge": 23.2}}, "structure": {"cell": {"a": 4.155, "c": 10.949}, "sites": [["La", "1a", 0, 0, 0], ["Y", "1d", 0.5, 0.5, 0.5], ["Mn", "4i", 0, 0.5, 0.2572], ["Ge", "2g", 0, 0, 0.386], ["Ge", "2h", 0.5, 0.5, 0.123]], "relaxed_in": "r²SCAN", "starting_structure": "a guess, made by putting other elements into another crystal's structure, and relaxing or resizing it with learned potentials"}, "ground_state": {"method": "r²SCAN", "program": "our DFT code", "energy_above_hull_meV_per_atom": 0, "magnetic_order": "antiferromagnetic"}, "run_times": {"this_property": ["Our DFT code, r²SCAN single point with Bader charges (20 atoms, 288 k-points, spin-polarised): 64 s on 16 vCPUs (AMD EPYC)."]}}